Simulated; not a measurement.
{"property": "how strain changes a point defect's energies", "host": "hexagonal La2O3", "formula": "La2O3", "defect": "an interstitial O paired with an interstitial O", "symbol": "O_i–O_i", "method": "Plane-wave PAW DFT, in a supercell of 120 sites with one k-point away from Γ, Gaussian smearing of 0.01 eV and no symmetry, at 0 K and without vibrations, dispersion or spin–orbit coupling. Each charge starts from its own lowest site, structure and spin, which a search of many sites, rebonded shapes and random moves had found in r²SCAN and HSE06, without strain and with an older build. HSE06 relaxed the atoms to 0.005 eV/Å without strain, and to 0.01 at each strain of the series. DD-r²SCAN and r²SCAN each moved the atoms again, without strain. Each method has its own lattice and elastic constants, and its cutoff's middle is 510 eV in HSE06, 570 eV in DD-r²SCAN and 570 eV in r²SCAN. DD-r²SCAN is a dielectric-dependent global hybrid on r²SCAN, whose 22.5% of exact exchange is the inverse of r²SCAN's optical permittivity. Each relaxed cell was searched for lower electronic states. A strained one starts from the unstrained structure and magnetic order, so another form may come lower under strain. Dipoles come from the stress less the perfect supercell's, averaged over the defect's own symmetry. Charged formation energies have Kumagai and Oba's correction, with r²SCAN's static permittivity and its slope in the strain. Their dipoles take the band edge's own slope, in place of the program's estimated offset.", "known_error": "Against measurements, and as a share of their mean size, HSE06 missed the volumes of 12 dopants in Si, Ge, GaAs and diamond by 20% on average, the pressure shifts of 16 levels in Si, Ge, GaAs and InP by 19%, and the traceless dipoles of 6 defects in Si and diamond by 26%, with every clear sign right. Most of those levels' shifts are largely the band's own. No other host was checked, and so no oxide or nitride.", "definitions": "Strain and stress are positive in tension. The conventional cell's a lies along x and its b in the plane of x and y, and tensors are listed as xx, yy, zz, yz, xz and xy. The elastic dipole is minus the formation energy's slope in the strain, with the atoms' chemical potentials fixed. The relaxation volume is that energy's slope in the pressure, where 1 Å³ is 6.24 meV/GPa. It's the crystal's change of volume at a fixed number of sites. An atom's listed neighbours are only its nearest, and may leave out bonds that are over about a tenth longer. A charged defect's values depend on where its electrons go, and have the Fermi level tied to the valence band's top unless they name the conduction band. Where a strain splits either edge, dipoles and slopes take its mean, while the series takes the highest valence state and the lowest conduction one. In this host two valleys of the valence band's top are nearly level, so its slope is a blend of theirs. Under biaxial strain the crystal is a film on the named plane with a free face, and under uniaxial stress a bar along the named direction with free sides, both by linear elasticity. Slopes are for the printed orientation under each equivalent plane or direction. The series takes at each sign the one that lowers the energy most, as if the defect could turn. Each charge is oriented and turned by itself, so the difference of two charges' printed slopes needn't be a level's. The values hold only for the printed form and its copies under the host's symmetry. Any form on an unlike site or along an unlike bond wasn't strained, though it can lie close in energy and have slopes of the other sign.", "notes": ["At the charge 0: In the search this pair lay above its separated parts at every Fermi level, so it isn't bound, and would last only while they can't move.", "By the search it can also take the charge +2, at which it wasn't strained."], "host_crystal": {"space_group": "P-3m1", "a_b_c_Å": {"HSE06": [3.919, 3.919, 6.139], "DD-r²SCAN": [3.923, 3.923, 6.111], "r²SCAN": [3.935, 3.935, 6.127]}, "volume_per_atom_Å3": {"HSE06": 16.33, "DD-r²SCAN": 16.29, "r²SCAN": 16.43}, "bulk_modulus_GPa": {"HSE06": 117, "DD-r²SCAN": 121, "r²SCAN": 116}, "elastic_constants_in_HSE06_GPa": {"C11": 215, "C12": 127, "C13": 83, "C14": 35, "C24": -35, "C33": 138, "C44": 63, "C56": 35, "C66": 44}, "band_gap_eV": {"HSE06": 5.28, "DD-r²SCAN": 6.05, "r²SCAN": 4.23}, "gap_under_pressure_meV_per_GPa": {"HSE06": 5.2, "DD-r²SCAN": 3.0, "r²SCAN": 1.8}, "dipole_to_add_per_unit_charge_for_the_conduction_band_in_HSE06_eV": [3.6, 3.6, -1.3, 0.0, 0.0, 0.0]}, "states": [{"charge": 0, "net_spin_μB": 0, "structure_in_HSE06": {"point_group_within_0.1_Å": "1", "in_words": "One O lies between the sites, with 1 O at 1.43 Å and 3 La at 2.46 to 2.56 Å. One O lies between the sites, with 1 O at 1.45 Å and 3 La at 2.40 to 2.53 Å. The host's other largest moves are O by 0.64 Å.", "nearest_atoms_Å": ["O -0.72 -1.17 -1.12", "O 0.72 1.17 1.12", "O -1.75 -1.82 -1.86", "O 0.70 -0.23 0.75", "La -1.42 0.86 0.07", "La 2.79 0.76 -0.01", "La 0.78 -2.77 0.01", "La 0.71 -0.32 3.17", "La 0.71 -0.35 -3.08"]}, "Bader_charges_and_volumes_in_HSE06": "O -0.77 e and 11.3 Å³; O -0.70 e and 10.2 Å³; the perfect host's La +2.13 e and 18.6 Å³; the perfect host's O -1.42 e and 14.8 Å³", "elastic_dipole_eV": {"HSE06": [21.4, 14.0, 14.5, 0.5, 3.0, 0.4], "DD-r²SCAN": [21.2, 13.7, 14.3, 0.6, 3.2, 0.2], "r²SCAN": [20.7, 13.8, 14.0, 0.6, 3.0, -0.1]}, "relaxation_volume_Å3": {"HSE06": 21.5, "DD-r²SCAN": 20.5, "r²SCAN": 21.0}, "slopes_of_the_formation_energy": {"meV_per_%_of_biaxial_strain": {"(0 0 1)": {"HSE06": -180, "DD-r²SCAN": -169, "r²SCAN": -167}}, "meV_per_%_of_strain_under_uniaxial_stress": {"[1 0 0]": {"HSE06": -87, "DD-r²SCAN": -88, "r²SCAN": -83}, "[1 1 0]": {"HSE06": 16, "DD-r²SCAN": 15, "r²SCAN": 15}, "[0 1 0]": {"HSE06": -20, "DD-r²SCAN": -24, "r²SCAN": -28}}}}, {"charge": -2, "net_spin_μB": 0, "structure_in_HSE06": {"point_group_within_0.1_Å": "1", "in_words": "One O has 1 O at 1.43 Å and 3 La at 2.45 to 2.58 Å, and lies 0.69 Å from a site of O, which in the perfect crystal has 6 neighbours at a mean 2.73 Å. One O has 1 O at 1.43 Å and 3 La at 2.47 to 2.55 Å, and lies 0.74 Å from a site of O, which in the perfect crystal has 6 neighbours at a mean 2.73 Å. One O lies between the sites, with 6 La at 2.50 to 2.61 Å and 6 O at 2.63 to 2.65 Å.", "nearest_atoms_Å": ["O -0.16 -1.49 -1.40", "O -1.13 -0.76 -0.65", "O 1.30 2.25 2.05", "La -0.61 -3.52 -2.71", "La 1.40 -0.02 -2.61", "La -2.65 -2.26 0.58", "La -0.55 1.25 0.70", "La -2.63 0.00 -2.57", "La 3.17 3.29 3.46", "La 1.34 -2.39 0.49", "La 1.32 0.11 3.48", "La -0.53 3.37 3.52", "La 3.14 1.17 0.57", "La 1.32 4.41 0.59", "O 1.29 -0.19 1.04", "O -0.79 3.55 1.09", "O 3.42 1.01 2.99", "O 1.34 4.70 3.04", "O 3.42 3.45 1.02", "O -0.80 1.06 3.15"]}, "Bader_charges_and_volumes_in_HSE06": "O -0.78 e and 11.2 Å³; O -0.77 e and 11.3 Å³; O -1.37 e and 11.2 Å³", "elastic_dipole_eV": {"HSE06": [23.3, 22.0, 14.9, 1.6, -3.5, -1.0], "DD-r²SCAN": [22.9, 22.1, 14.1, 1.9, -3.6, -0.9], "r²SCAN": [23.2, 22.7, 12.6, 1.8, -3.4, -0.6]}, "relaxation_volume_Å3": {"HSE06": 24.5, "DD-r²SCAN": 22.8, "r²SCAN": 22.7}, "relaxation_volume_with_the_Fermi_level_at_the_conduction_band_Å3": {"HSE06": 22.8, "DD-r²SCAN": 21.8, "r²SCAN": 22.1}, "slopes_of_the_formation_energy": {"meV_per_%_of_biaxial_strain": {"(0 0 1)": {"HSE06": -273, "DD-r²SCAN": -273, "r²SCAN": -298}}, "meV_per_%_of_strain_under_uniaxial_stress": {"[1 0 0]": {"HSE06": -43, "DD-r²SCAN": -44, "r²SCAN": -47}, "[1 1 0]": {"HSE06": -62, "DD-r²SCAN": -69, "r²SCAN": -76}, "[0 1 0]": {"HSE06": -34, "DD-r²SCAN": -45, "r²SCAN": -47}}}}, {"charge": -4, "net_spin_μB": 0, "structure_in_HSE06": {"point_group_within_0.1_Å": "2/m", "in_words": "One O lies between the sites, with 4 La at 2.29 to 2.41 Å. One O lies between the sites, with 2 La at 2.32 Å, 2 O at 2.64 Å, 2 La at 2.70 to 2.71 Å and 1 La at 2.99 Å. One O lies between the sites, with 4 La at 2.29 to 2.41 Å. A site of O, which in the perfect crystal has 4 neighbours at a mean 2.38 Å, is empty, with 1 La at 2.19 Å and 3 La at 2.36 to 2.42 Å from its middle. A site of O, which in the perfect crystal has 4 neighbours at a mean 2.38 Å, is empty, with 1 La at 2.18 Å and 3 La at 2.36 to 2.42 Å from its middle. In all, the count of empty sites is 2, and that of guests and atoms off their own sites 4. The host's other largest moves are O by 0.51 Å, O by 0.50 Å, O by 0.35 Å and O by 0.34 Å.", "nearest_atoms_Å": ["O 1.16 0.67 2.11", "O -0.74 1.27 0.01", "O -1.16 -0.67 -2.10", "O 0.73 -1.27 0.00", "La 0.83 0.49 -1.51", "La -0.83 -0.49 1.52", "La 2.92 -0.65 1.47", "La -2.92 0.65 -1.46", "La 0.89 2.86 1.47", "La -0.89 -2.86 -1.46", "La 1.01 0.60 4.52", "La -1.01 -0.60 -4.51", "O -3.06 0.45 0.95", "O 1.14 2.88 -0.93", "O -3.35 -1.94 -3.25", "O 3.35 1.93 3.26", "O 0.98 -2.03 3.17", "O -0.98 2.03 -3.16", "La -2.86 2.75 1.51"]}, "Bader_charges_and_volumes_in_HSE06": "O -1.39 e and 12.5 Å³; O -1.38 e and 12.6 Å³; O -1.39 e and 12.5 Å³", "elastic_dipole_eV": {"HSE06": [31.7, 27.0, 21.0, 0.4, 0.7, 4.1], "DD-r²SCAN": [31.1, 26.2, 19.7, 0.3, 0.5, 4.3], "r²SCAN": [32.3, 27.6, 17.2, 0.2, 0.4, 4.0]}, "relaxation_volume_Å3": {"HSE06": 33.1, "DD-r²SCAN": 30.5, "r²SCAN": 30.2}, "relaxation_volume_with_the_Fermi_level_at_the_conduction_band_Å3": {"HSE06": 29.8, "DD-r²SCAN": 28.5, "r²SCAN": 29.0}, "slopes_of_the_formation_energy": {"meV_per_%_of_biaxial_strain": {"(0 0 1)": {"HSE06": -334, "DD-r²SCAN": -324, "r²SCAN": -380}}, "meV_per_%_of_strain_under_uniaxial_stress": {"[1 0 0], [1 1 0]": {"HSE06": -92, "DD-r²SCAN": -100, "r²SCAN": -108}, "[0 1 0]": {"HSE06": 15, "DD-r²SCAN": 13, "r²SCAN": -1}}}}], "levels": [{"transition": "(0/-2)", "above_the_valence_band_eV": {"HSE06": 1.91, "DD-r²SCAN": 2.3, "r²SCAN": 1.12}, "growth_of_its_distance_from_the_valence_band_meV_per_GPa": {"HSE06": 9, "DD-r²SCAN": 7, "r²SCAN": 5}, "growth_of_its_distance_from_the_conduction_band_meV_per_GPa": {"HSE06": -4, "DD-r²SCAN": -4, "r²SCAN": -3}}, {"transition": "(-2/-4)", "above_the_valence_band_eV": {"HSE06": 2.05, "DD-r²SCAN": 2.46, "r²SCAN": 1.25}, "growth_of_its_distance_from_the_valence_band_meV_per_GPa": {"HSE06": 27, "DD-r²SCAN": 24, "r²SCAN": 24}, "growth_of_its_distance_from_the_conduction_band_meV_per_GPa": {"HSE06": -22, "DD-r²SCAN": -21, "r²SCAN": -22}}], "agreement_of_the_methods": "Each of the defect's volumes and slopes has 3 methods. Of the 20 that aren't close to zero, they differ on the sign of 1 (the uniaxial slope for the charge -4 on [0 1 0]), and their range is a median 9% of the largest size. They agree on the order of the charges' volumes.", "series_in_HSE06": {"hydrostatic_pressure": {"volume_change_%": [-1.5, 0.0, 1.5], "pressure_GPa": [1.81, 0.0, -1.7], "band_gap_eV": [5.284, 5.28, 5.272], "charge_0": {"change_in_formation_energy_meV": [239, 0, -234], "mean_distance_from_O_to_its_1_nearest_O_Å": [1.437, 1.44, 1.442]}, "charge_-2": {"change_in_formation_energy_meV": [266, 0, -267], "mean_distance_from_O_to_its_1_nearest_O_Å": [1.425, 1.429, 1.433], "mean_distance_from_O_to_its_6_nearest_La_Å": [2.569, 2.574, 2.578]}, "charge_-4": {"change_in_formation_energy_meV": [352, 0, -362], "mean_distance_from_O_to_its_4_nearest_La_Å": [2.332, 2.345, 2.359], "mean_distance_from_O_to_its_2_nearest_La_Å": [2.325, 2.322, 2.319]}, "(0/-2)_above_the_valence_band_eV": [1.922, 1.908, 1.892], "(-2/-4)_above_the_valence_band_eV": [2.098, 2.055, 2.007]}, "biaxial_strain_on_(0 0 1)": {"strain_%": [-2.0, -1.0, 0.0, 1.0, 2.0], "stress_GPa": [-5.24, -2.52, 0.0, 2.3, 4.39], "volume_change_per_unit_strain": 0.79, "band_gap_eV": [5.377, 5.353, 5.28, 5.163, 5.05], "rise_of_the_valence_top_beyond_its_mean_slope_meV": [62, 15, 0, 29, 56], "charge_0": {"change_in_formation_energy_meV": [350, 177, 0, -183, -372], "mean_distance_from_O_to_its_1_nearest_O_Å": [1.436, 1.438, 1.44, 1.441, 1.442]}, "charge_-2": {"change_in_formation_energy_meV": [437, 248, 0, -329, -648], "mean_distance_from_O_to_its_1_nearest_O_Å": [1.426, 1.428, 1.429, 1.431, 1.433], "mean_distance_from_O_to_its_6_nearest_La_Å": [2.56, 2.567, 2.574, 2.581, 2.587]}, "charge_-4": {"change_in_formation_energy_meV": [421, 269, 0, -442, -874], "mean_distance_from_O_to_its_4_nearest_La_Å": [2.327, 2.336, 2.345, 2.354, 2.363], "mean_distance_from_O_to_its_2_nearest_La_Å": [2.335, 2.329, 2.322, 2.314, 2.306]}, "(0/-2)_above_the_valence_band_eV": [1.952, 1.944, 1.908, 1.835, 1.771], "(-2/-4)_above_the_valence_band_eV": [2.047, 2.065, 2.055, 1.998, 1.942]}, "uniaxial_stress_along_[1 0 0]_unless_another_is_named": {"strain_%": [-1.0, 0.0, 1.0], "stress_GPa": [-0.83, 0.0, 0.81], "volume_change_per_unit_strain": 0.13, "band_gap_eV": [5.257, 5.28, 5.249], "rise_of_the_valence_top_beyond_its_mean_slope_meV": [35, 0, 14], "charge_0": {"direction": ["[1 1 0]", null, "[1 0 0]"], "change_in_formation_energy_meV": [-20, 0, -88], "mean_distance_from_O_to_its_1_nearest_O_Å": [1.439, 1.44, 1.44]}, "charge_-2": {"direction": ["[0 1 0]", null, "[1 1 0]"], "change_in_formation_energy_meV": [-40, 0, -92], "mean_distance_from_O_to_its_1_nearest_O_Å": [1.429, 1.429, 1.43], "mean_distance_from_O_to_its_6_nearest_La_Å": [2.572, 2.574, 2.575]}, "charge_-4": {"direction": ["[0 1 0]", null, "[1 0 0]"], "change_in_formation_energy_meV": [-168, 0, -154], "mean_distance_from_O_to_its_4_nearest_La_Å": [2.345, 2.345, 2.347], "mean_distance_from_O_to_its_2_nearest_La_Å": [2.321, 2.322, 2.319]}, "(0/-2)_above_the_valence_band_eV": [1.899, 1.908, 1.906], "(-2/-4)_above_the_valence_band_eV": [1.991, 2.055, 2.023]}}, "run_times": ["HSE06 relaxation and search for lower states of the perfect supercell, in the DFT code (120 atoms): 48 s on one H200.", "HSE06 relaxation and search for lower states, in the DFT code, 3 runs (122 atoms): 27 to 34 s each on one H200.", "HSE06 relaxations and searches for lower states under strain of the perfect supercell, in the DFT code, 5 runs (120 atoms): 47 to 87 s each on one H200.", "HSE06 relaxations and searches for lower states under strain, in the DFT code, 3 runs (122 atoms): 184 to 219 s each on one H200.", "DD-r²SCAN relaxation and search for lower states of the perfect supercell, in the DFT code (120 atoms): 39 s on one H200.", "DD-r²SCAN relaxation and search for lower states, in the DFT code, 3 runs (122 atoms): 37 to 58 s each on one H200.", "r²SCAN relaxation and search for lower states of the perfect supercell, in the DFT code (120 atoms): 177 s on 8 vCPUs (AMD EPYC).", "r²SCAN relaxation and search for lower states, in the DFT code, 3 runs (122 atoms): 256 to 368 s each on 8 vCPUs (AMD EPYC)."]}